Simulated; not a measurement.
{"reaction": "Si(CH3)2(N(CH3)2)2 + cyclo[OSiH2OSiH2OSiH2] → Si(CH3)2(N(CH3)2)(OSiH2OSiH2OSiH2N(CH3)2)", "site": "cyclo[OSiH2OSiH2OSiH2] stands for a siloxane ring of three Si. The surface is silica.", "what": "Exchange, which opens the ring. It breaks Si–N and Si–O, and makes Si–O and Si–N.", "about": "In area-selective deposition, unwanted growth often starts at a few sites or flaws of the surface that should stay bare. This is one first reaction at such a site, of a precursor, a fragment of one, an inhibitor, a co-reactant or a by-product. The second reactant is a small molecule that stands for one site of a surface, and its other groups only cap the bonds that would go on into the solid. It's free in the gas, so it lacks the solid's stiffness, crowding and neighbouring sites, and a cap that bends round and binds can set a value or a trend. Each molecule is taken as a monomer, though some dimerise, as many of Al's do. The entropies and rates are those of two free molecules, so they don't give a chance of sticking to a surface. The reaction was listed by rule, so the same pair may react faster in another way, and its molecules may never have been made. A complex may be held by a cap, and needn't be the lowest. Formulas show which atoms were joined at the start, and no multiple bonds.", "method": {"program": "PySCF 2.15.1, in Gaussian basis sets with density fitting. Elements beyond Kr have scalar-relativistic core potentials, and lighter ones no relativity.", "search": "The learned potential OrbMol-v2 searched each molecule's shapes, conformers and spins. It sought the path from random guesses with the bonds half made, and by drawing the free molecules together, and followed each saddle down on both sides. Isomers of one complex are taken to interconvert freely.", "structures": "The lowest few forms of each molecule and the lowest path's saddles were relaxed in ωB97X-D3(BJ), in def2-TZVP with def2-SVP on C and H. So were that path's intermediates, and the reactants' complex and the deepest one where the potential binds them by over 34 kJ/mol, in one whole spin. That functional also gave the harmonic vibrations (by finite differences), the dipoles, the Mayer bond orders and the Hirshfeld charges, whose free atoms are spherical, spin-restricted Hartree–Fock ones.", "energies": "Single points on those structures in def2-TZVPD, with no counterpoise correction. ωB97M-V is the main method, and each molecule has the spin that is lowest in it. Open shells are unrestricted, and so is a singlet saddle, pair's complex or molecule with a partly filled d shell, where ωB97X-D3(BJ) finds that lower. Those states were tested for stability only in that functional, from which the others start. The d⁰ molecules of Cr, Ru and Os were tested too, unless a doubt says otherwise, but are taken as open shells only where all four functionals prefer that by 8 kJ/mol or more, since exact exchange favours it. Other singlet molecules are restricted and untested. r²SCAN has no exact exchange, and usually puts barriers too low. Spin–orbit coupling is left out, but for the levels of free O, OH and halogen atoms, which are from separate first-order PBE0 runs in our DFT code.", "thermal_terms": "Ideal gases at 1 bar, of rigid rotors with unscaled harmonic vibrations, each in one conformer. The entropy of modes under about 100 cm⁻¹ is damped by Grimme's formula. All the methods share these terms.", "rates": "Transition-state theory from the free reactants over each saddle, with Eckart's tunnelling. That is in series with their meeting, as hard spheres 5 Å across, and with the products' parting, by detailed balance with such a meeting (or for a single product, with its falling apart at kT/h). They're forward rates, in the limit of high pressure, with any complex in a steady state. An error of 10 kJ/mol changes one eightfold at 300 °C. The shared entropies' error can be tenfold too, and isn't in the spread."}, "known_errors": ["Against measurements on small molecules, ωB97M-V missed three of our five marks. Its reaction enthalpies are off by 7 kJ/mol on average (8%) in 27 cases with no transition metal, which passed, and by 20 (24%) in 14 with one, which missed. Its 16 rates of abstraction are off threefold on average, which passed. Its 12 other rates are off twentyfold, and their changes between like cases by 106%, which missed. The worst are its only two of transition metals: Ti(NMe2)4 with NH3 is ten million times too slow, for no known reason, and Fe(CO)4 with H2, which changes spin, 20,000 times too fast. Its 20 activation energies are off by 7 kJ/mol (42%), which missed. In that order CCSD(T), which lacks that Ti case, is off by 6%, 16%, elevenfold, eightfold and 21%. Four more cases have no calculated rate. Nearly all the rates are of silanes and germanes, and none is of Mo, W, Ru, Rh or Ir, nor of an exchange between centres, a silylation, an addition to an oxo or a transfer of O.", "In 47 random cases with a rate, most of them small, a separate search from other random starts gave one over ten times higher in 1 (2%), by 300,000 times, and over ten times lower in 2.", "DFT refines only the potential's lowest saddle for a stage, unless that fails. ", "No site's model was checked against a measurement on a surface. So a small difference between two sites may be chance."], "molecules": {"Si(CH3)2(N(CH3)2)2": {"spin": "singlet", "reacting_bonds": ["Si–N 1.73 Å, order 1.09"], "charges_e": ["Si +0.43"], "dipole_D": 0.1, "symmetry_number": 2}, "cyclo[OSiH2OSiH2OSiH2]": {"spin": "singlet", "reacting_bonds": ["Si–O 1.64 Å, order 1.11"], "charges_e": ["Si +0.51"], "dipole_D": 0.0, "symmetry_number": 6}, "Si(CH3)2(N(CH3)2)(OSiH2OSiH2OSiH2N(CH3)2)": {"spin": "singlet", "reacting_bonds": ["Si–O 1.66 Å, order 1.06", "Si–N 1.70 Å, order 1.20"], "charges_e": ["Si +0.47", "Si +0.42"], "dipole_D": 1.25, "symmetry_number": 1}}, "the_parted_bond_in_the_product": "Si–N 4.79 Å, order 0.00", "reaction_enthalpy_at_298_K_kJ_mol": {"ωB97M-V": -55.4, "PW6B95-D3(BJ)": -58.6, "PBE0-D3(BJ)": -56.1, "r²SCAN-D4": -53.6, "range": "5.0 kJ/mol, 9% of their mean size", "signs": "agree"}, "of_which_zero_point_kJ_mol": 5.7, "reaction_entropy_at_298_K_J_mol_K": -166.9, "ωB97M-V_reaction_free_energy_at_1_bar_kJ_mol": {"100 °C": 7.5, "200 °C": 24.9, "300 °C": 42.2, "400 °C": 59.4}, "paths": [{"whole_spin": "singlet", "tries": 224, "path": "The lowest found. A lower one may exist.", "stages": [{"saddle_between": "the reactants' complex and the product, by descents on the potential, whose saddle is like this one", "imaginary_mode_cm-1": "58i", "enthalpy_over_the_free_reactants_at_298_K_kJ_mol": {"ωB97M-V": 50.3, "PW6B95-D3(BJ)": 44.1, "PBE0-D3(BJ)": 46.8, "r²SCAN-D4": 53.9, "range": "9.8 kJ/mol, 20% of their mean size", "signs": "agree"}, "of_which_zero_point_kJ_mol": 17.1, "entropy_at_298_K_J_mol_K": -245.6, "parting": ["Si–N 1.93 Å, order 0.71", "Si–O 1.83 Å, order 0.68"], "forming": ["Si–O 1.81 Å, order 0.75", "Si–N 1.97 Å, order 0.61"], "other_bonds_between_the_two": ["N–Si 2.05 Å, order 0.50"], "charge_on_the_first_reactants_atoms_e": 0.31, "structure_Å": "C 0.00 0.00 0.00; H 0.40 -0.74 -0.72; H -0.70 -0.53 0.67; H -0.57 0.76 -0.55; N 1.06 0.63 0.78; C 1.76 -0.39 1.57; H 1.07 -0.85 2.29; H 2.58 0.06 2.15; H 2.18 -1.19 0.93; Si 2.30 1.78 -0.10; C 3.29 0.39 -0.93; H 3.95 -0.17 -0.26; H 2.60 -0.33 -1.39; H 3.91 0.81 -1.74; C 1.24 2.60 -1.39; H 0.82 1.85 -2.07; H 0.41 3.16 -0.94; H 1.81 3.31 -2.01; N 3.82 2.95 0.09; C 4.91 2.27 0.80; H 4.51 1.71 1.66; H 5.44 1.58 0.14; H 5.62 3.02 1.19; C 4.37 3.66 -1.07; H 5.14 4.37 -0.72; H 3.59 4.23 -1.58; H 4.84 2.96 -1.78; O 2.44 4.71 2.85; Si 2.96 4.20 1.35; H 2.21 4.95 0.32; H 4.34 4.76 1.56; O 2.01 2.64 1.46; Si 0.42 2.13 2.02; H 0.35 1.12 3.10; H -0.71 2.30 1.08; O 0.10 3.49 2.95; Si 1.02 4.64 3.65; H 1.29 4.30 5.07; H 0.31 5.94 3.58"}], "lowest_complexes_found": [{"what": "the reactants' complex", "enthalpy_over_the_free_reactants_at_298_K_kJ_mol": {"ωB97M-V": -23.4, "PW6B95-D3(BJ)": -25.7, "PBE0-D3(BJ)": -19.4, "r²SCAN-D4": -17.6, "range": "8.1 kJ/mol, 38% of their mean size", "signs": "agree"}, "entropy_at_298_K_J_mol_K": -202.7, "parting": ["Si–N 1.81 Å, order 0.83", "Si–O 1.67 Å, order 0.98"], "forming": ["Si–O 3.14 Å, order 0.02", "Si–N 2.26 Å, order 0.37"], "charge_on_the_first_reactants_atoms_e": 0.24}]}], "rates": {"°C": [100, 200, 300, 400], "log10_rate_constant_cm3_per_molecule_and_s": {"ωB97M-V": [-26.1, -24.3, -23.1, -22.2], "PW6B95-D3(BJ)": [-25.3, -23.6, -22.5, -21.7], "PBE0-D3(BJ)": [-25.7, -23.9, -22.8, -21.9], "r²SCAN-D4": [-26.6, -24.7, -23.4, -22.4], "range": [1.3, 1.1, 0.9, 0.7]}, "ωB97M-V_log10_chance_per_collision": [-16.6, -14.8, -13.6, -12.7], "ωB97M-V_limited_at_300_°C_by": "a saddle", "ωB97M-V_tunnelling_factor_at_the_highest_saddle": [1.0, 1.0, 1.0, 1.0]}, "doubts": ["Some of these results are doubtful; see the notes after them."], "notes_on_the_results": {"doubts": ["The highest saddle is also held by another of the model's groups (N–Si 2.05 Å, order 0.50). Unless that is a neighbouring group of the site itself, a surface may not offer it, so the saddle may lie too low."]}, "run_times": ["search over shapes, conformers and spins, with the learned potential OrbMol-v2, 2 runs (27 to 39 atoms): 131 to 422 s each on 16 vCPUs (AMD EPYC).", "ωB97X-D3(BJ) relaxations and vibrations, and single points in four functionals, in PySCF, 2 runs (12 to 27 atoms): 376 to 2,065 s each on 8 vCPUs (AMD EPYC).", "search over shapes, conformers and spins, with the learned potential OrbMol-v2 (12 atoms): 23 s on 4 vCPUs (Intel Xeon).", "ωB97X-D3(BJ) relaxations and vibrations, and single points in four functionals, in PySCF (39 atoms): 6,514 s on 32 vCPUs (AMD EPYC).", "search for a reaction's path, with the learned potential OrbMol-v2, 2 runs (39 atoms): 3,169 to 4,233 s each on 16 vCPUs (AMD EPYC).", "ωB97X-D3(BJ) saddle search and vibrations, and single points in four functionals, in PySCF (39 atoms): 9,645 s on 32 vCPUs (AMD EPYC).", "ωB97X-D3(BJ) relaxation of a complex, its vibrations, and single points in four functionals, in PySCF (39 atoms): 9,252 s on 32 vCPUs (Intel Xeon)."]}